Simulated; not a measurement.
{"formula": "KNd(NH2)4", "space_group": "C2/c", "property": "effective masses", "method": {"name": "r²SCAN without spin–orbit coupling or phonons, as the bare bands' conductivity masses, averaged over each edge's carriers at 300 K", "program": "Our DFT code and BoltzTraP2 26.3.1"}, "notes": ["A carrier's mass is the harmonic mean over directions.", "The distance to the next band is the least at one k-point, among the states within 0.1 eV of the edge.", "Real 4f levels, which are left out, can lie within the gap, and then take the place of a band edge.", "Coordinates of k are in the reciprocal axes of the conventional cell.", "The remaining notes are on the crystal's structure and ground state.", "Nd is calculated as trivalent, with its 4f electrons held in the core, so their moment and levels are left out. Its PAW file is pslibrary's, regenerated with an added f projector that was set by agreement with VASP.", "The gap in r²SCAN is usually too narrow, but the 4f levels that are left out, above all Pr's and Tb's, can really lie inside a wide gap, and make the real one narrower still."], "caution": "Some of these results are doubtful; see the notes after them.", "structure": {"cell": {"a": 7.38, "b": 16.888, "c": 6.1, "beta": 120.84}, "sites": [["K", "4e", 0, 0.1935, 0.25], ["Nd", "4e", 0, 0.4302, 0.25], ["N", "8f", 0.2195, 0.3297, 0.2071], ["N", "8f", 0.2199, 0.4521, 0.7201], ["H", "8f", 0.1334, 0.0232, 0.1971], ["H", "8f", 0.131, 0.1576, 0.7505], ["H", "8f", 0.1564, 0.3023, 0.0339], ["H", "8f", 0.223, 0.4164, 0.8573]], "relaxed_in": "r²SCAN", "starting_structure": "a guess, made by putting other elements into another crystal's structure, and relaxing or resizing it with learned potentials"}, "values": {"electron_mass_mₑ": 0.49, "electron_masses_by_direction_mₑ": {"along b": 0.46, "at 4° from a": 0.5, "at 4° from the normal to the ab plane": 0.52}, "electron_density_of_states_mass_mₑ": 0.48, "effective_density_of_conduction_states_at_300_K_per_cm3": 8.4e+18, "conduction_bottom_at": "Γ", "distance_to_the_next_conduction_band_eV": 1.11, "hole_mass_mₑ": 5.5, "hole_masses_by_direction_mₑ": {"at 5° from a": 3.4, "along b": 7.0, "at 5° from the normal to the ab plane": 8.9}, "hole_density_of_states_mass_mₑ": 5.0, "effective_density_of_valence_states_at_300_K_per_cm3": 2.8e+20, "valence_top_at": "zone-boundary point k = (0, 1, 0)", "distance_to_the_next_valence_band_eV": 0.02}, "ground_state": {"method": "r²SCAN", "program": "our DFT code", "energy_above_hull_meV_per_atom": 0, "magnetic_order_without_4f_moments": "none"}, "notes_on_the_results": {"on_the_method": {"known_error": "We have no test on bands as narrow as its holes', whose masses depend strongly on the functional, and whose real carriers often hop as small polarons."}}, "run_times": {"this_property": ["Our DFT code, r²SCAN single point with band energies, 5 runs (28 atoms, 36 k-points): from 8 s (bands at 54 k-points) to 24 s (bands at 320 k-points) on 16 vCPUs (Intel Xeon), summing to 78 s.", "BoltzTraP2, band interpolation and Boltzmann transport (28 atoms, 6 bands, 491 irreducible k-points): 7 s on 4 vCPUs (AMD EPYC).", "Together these used 21 vCPU-minutes."]}}